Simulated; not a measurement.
{"formula": "CrTi6S12", "space_group": "C2/m", "property": "Bader charges", "method": {"name": "r²SCAN, with Bader's analysis of the density", "program": "our DFT code", "known_error": "In our tests on over 100 crystals, our DFT code's and VASP's mean charges of an element differed by 0.01 e in the median, and by about 0.3 e at most, in perchlorates, where our DFT code's match a calculation with all the electrons."}, "notes": ["Sites are numbered by element in the order of the structure's list, and are given only where an element's atoms differ by 0.05 e or more.", "A Bader charge is not an oxidation state: in a salt it's usually smaller, and in an alloy it also counts how the atoms share the space.", "Our own script averages the atoms' charges, and gives any maximum of the density on a bond between two like atoms of a non-metal or metalloid to those atoms.", "Electrons between the atoms, as in an electride, count as an atom's unless the density has a maximum there.", "The remaining notes are on the crystal's structure and ground state.", "Without a U, r²SCAN can turn an insulating sulfide or selenide with moments into a metal, as r²SCAN did GaV₄S₈ in our tests, though most such metals had no gap in HSE06 either.", "r²SCAN can give a metal moments that are too large, or that the real one lacks, and can choose the wrong order."], "structure": {"cell": {"a": 13.044, "b": 10.237, "c": 5.919, "beta": 116.67}, "sites": [["Cr", "2a", 0, 0, 0], ["Ti", "4i", 0.2627, 0, 0.2651], ["Ti", "8j", 0.249, 0.3329, 0.2534], ["S", "4i", 0.1278, 0, 0.4544], ["S", "4i", 0.3719, 0, 0.0315], ["S", "8j", 0.1256, 0.3308, 0.459], ["S", "8j", 0.1287, 0.1641, 0.9648]], "relaxed_in": "r²SCAN", "starting_structure": "a guess, made by putting other elements into another crystal's structure, and relaxing or resizing it with learned potentials"}, "values": {"mean_charges_e": {"Cr": 1.33, "Ti": 1.8, "S": -1.01}, "charges_of_unlike_sites_e": {"S1": -1.06, "S2": -0.96, "S3": -0.96, "S4": -1.06}, "mean_basin_volumes_Å3": {"Cr": 10.2, "Ti": 8.9, "S": 24.1}}, "ground_state": {"method": "r²SCAN", "program": "our DFT code", "energy_above_hull_meV_per_atom": 1, "magnetic_order": "antiferromagnetic"}, "run_times": {"this_property": ["Our DFT code, r²SCAN single point with Bader charges (38 atoms, 363 k-points, spin-polarised): 5.1 min on 16 vCPUs (AMD EPYC)."]}}